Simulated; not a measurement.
{"reaction": "SnCl4 + CH3CH(CH3)OH → Sn(CH3CH(CH3)O)Cl3 + HCl", "what": "Protolysis in the gas: the CH3CH(CH3)O of CH3CH(CH3)OH takes the place of Cl on Sn, and that leaves with its H.", "abbreviations": {"CH3CH(CH3)O": "isopropoxide"}, "about": "One reaction of two uncharged molecules in the gas. The first is a precursor for atomic layer or chemical vapour deposition, a fragment of one or the product of its earlier exchanges, and the other a co-reactant, etchant, by-product or radical that it may meet. Such reactions run where doses overlap, and are only analogues of those on a surface. The reaction was listed by rule, so the same pair may react faster in another way, and its molecules may never have been made. Each is taken as a monomer, though some, such as BH3 and many of Al's, dimerise. Formulas show which atoms are joined, and no multiple bonds.", "method": {"program": "PySCF 2.15.1, in Gaussian basis sets with density fitting. Elements beyond Kr have scalar-relativistic core potentials, and lighter ones no relativity.", "search": "The learned potential OrbMol-v2 searched each molecule's shapes, conformers and spins. It sought the path from random guesses with the bonds half made, and by drawing the free molecules together, and followed each saddle down on both sides. Isomers of one complex are taken to interconvert freely.", "structures": "The lowest few forms of each molecule and the lowest path's saddles were relaxed in ωB97X-D3(BJ), in def2-TZVP with def2-SVP on C and H. So were that path's intermediates, and the reactants' complex and the deepest one where the potential binds them by over 34 kJ/mol, in one whole spin. That functional also gave the harmonic vibrations (by finite differences), the dipoles, the Mayer bond orders and the Hirshfeld charges, whose free atoms are spherical, spin-restricted Hartree–Fock ones.", "energies": "Single points on those structures in def2-TZVPD, with no counterpoise correction. ωB97M-V is the main method, and each molecule has the spin that is lowest in it. Open shells are unrestricted, and so is a singlet saddle, pair's complex or molecule with a partly filled d shell, where ωB97X-D3(BJ) finds that lower. Those states were tested for stability only in that functional, from which the others start. The d⁰ molecules of Cr, Ru and Os were tested too, unless a doubt says otherwise, but are taken as open shells only where all four functionals prefer that by 8 kJ/mol or more, since exact exchange favours it. Other singlet molecules are restricted and untested. r²SCAN has no exact exchange, and usually puts barriers too low. Spin–orbit coupling is left out, but for the levels of free O, OH and halogen atoms, which are from separate first-order PBE0 runs in our DFT code.", "CCSD(T)": "On restricted Hartree–Fock orbitals with a frozen core, in def2-TZVPP, plus MP2's change on going to def2-QZVPP. It isn't extrapolated to a complete basis. Transition metals' outer s and p shells, and the d shells of Ga to Br and In to I, are correlated in these valence bases with no counterpoise correction, which overbinds their saddles and complexes (by up to 26 kJ/mol, or 39%, in a few tests in MP2).", "thermal_terms": "Ideal gases at 1 bar, of rigid rotors with unscaled harmonic vibrations, each in one conformer. The entropy of modes under about 100 cm⁻¹ is damped by Grimme's formula. All the methods share these terms.", "rates": "Transition-state theory from the free reactants over each saddle, with Eckart's tunnelling. That is in series with their meeting, as hard spheres 5 Å across, and with the products' parting, by detailed balance with such a meeting (or for a single product, with its falling apart at kT/h). They're forward rates, in the limit of high pressure, with any complex in a steady state. An error of 10 kJ/mol changes one eightfold at 300 °C. The shared entropies' error can be tenfold too, and isn't in the spread."}, "known_errors": ["Against measurements on small molecules, ωB97M-V missed three of our five marks. Its reaction enthalpies are off by 7 kJ/mol on average (8%) in 27 cases with no transition metal, which passed, and by 20 (24%) in 14 with one, which missed. Its 16 rates of abstraction are off threefold on average, which passed. Its 12 other rates are off twentyfold, and their changes between like cases by 106%, which missed. The worst are its only two of transition metals: Ti(NMe2)4 with NH3 is ten million times too slow, for no known reason, and Fe(CO)4 with H2, which changes spin, 20,000 times too fast. Its 20 activation energies are off by 7 kJ/mol (42%), which missed. In that order CCSD(T), which lacks that Ti case, is off by 6%, 16%, elevenfold, eightfold and 21%. Four more cases have no calculated rate. Nearly all the rates are of silanes and germanes, and none is of Mo, W, Ru, Rh or Ir, nor of an exchange between centres, a silylation, an addition to an oxo or a transfer of O.", "In 47 random cases with a rate, most of them small, a separate search from other random starts gave one over ten times higher in 1 (2%), by 300,000 times, and over ten times lower in 2.", "DFT refines only the potential's lowest saddle for a stage, unless that fails. "], "molecules": {"SnCl4": {"spin": "singlet", "reacting_bonds": ["Sn–Cl 2.28 Å, order 1.04"], "charges_e": ["Sn +0.56"], "dipole_D": 0.02, "symmetry_number": 12}, "CH3CH(CH3)OH": {"spin": "singlet", "reacting_bonds": ["H–O 0.96 Å, order 0.98"], "dipole_D": 1.7, "symmetry_number": 1}, "Sn(CH3CH(CH3)O)Cl3": {"spin": "singlet", "reacting_bonds": ["Sn–O 1.92 Å, order 0.96"], "charges_e": ["Sn +0.61"], "dipole_D": 2.36, "symmetry_number": 1}, "HCl": {"spin": "singlet", "reacting_bonds": ["H–Cl 1.28 Å, order 0.99"], "dipole_D": 1.26, "symmetry_number": 1}}, "reaction_enthalpy_at_298_K_kJ_mol": {"ωB97M-V": 44.4, "PW6B95-D3(BJ)": 46.9, "PBE0-D3(BJ)": 49.2, "r²SCAN-D4": 43.0, "CCSD(T)": 37.6, "range": "11.6 kJ/mol, 26% of their mean size", "signs": "agree"}, "of_which_zero_point_kJ_mol": -10.9, "reaction_entropy_at_298_K_J_mol_K": -15.3, "ωB97M-V_reaction_free_energy_at_1_bar_kJ_mol": {"100 °C": 50.8, "200 °C": 53.2, "300 °C": 55.6, "400 °C": 58.0}, "paths": [{"whole_spin": "singlet", "tries": 160, "path": "The lowest found. A lower one may exist.", "stages": [{"saddle_between": "the reactants' complex and the products' complex, by descents on the potential, whose saddle is like this one", "imaginary_mode_cm-1": "398i", "enthalpy_over_the_free_reactants_at_298_K_kJ_mol": {"ωB97M-V": 37.8, "PW6B95-D3(BJ)": 41.1, "PBE0-D3(BJ)": 33.5, "r²SCAN-D4": 24.1, "CCSD(T)": 35.6, "range": "17.0 kJ/mol, 49% of their mean size", "signs": "agree"}, "of_which_zero_point_kJ_mol": -9.1, "entropy_at_298_K_J_mol_K": -170.1, "parting": ["Sn–Cl 2.87 Å, order 0.38", "H–O 1.34 Å, order 0.26"], "forming": ["Sn–O 1.99 Å, order 0.71", "H–Cl 1.44 Å, order 0.66"], "charge_on_the_first_reactants_atoms_e": -0.08, "structure_Å": "Sn 0.00 0.00 0.00; Cl -0.19 2.24 -0.32; Cl -1.44 -0.29 -2.47; Cl 1.71 -1.03 -1.09; Cl 0.61 -0.21 2.21; C -1.07 -3.25 0.53; H -1.28 -4.14 1.14; H -1.22 -3.52 -0.53; H -0.02 -2.98 0.68; C -2.00 -2.11 0.92; H -1.80 -1.81 1.96; C -3.48 -2.45 0.77; H -4.10 -1.59 1.03; H -3.74 -3.29 1.43; H -3.70 -2.74 -0.27; O -1.75 -0.94 0.10; H -1.92 -0.84 -1.23"}], "lowest_complexes_found": [{"what": "the reactants' complex", "enthalpy_over_the_free_reactants_at_298_K_kJ_mol": {"ωB97M-V": -46.8, "PW6B95-D3(BJ)": -41.8, "PBE0-D3(BJ)": -41.9, "r²SCAN-D4": -45.4, "range": "5.0 kJ/mol, 11% of their mean size", "signs": "agree"}, "entropy_at_298_K_J_mol_K": -155.0, "parting": ["Sn–Cl 2.31 Å, order 0.95", "H–O 0.97 Å, order 0.94"], "forming": ["Sn–O 2.33 Å, order 0.28", "H–Cl 2.68 Å, order 0.02"], "charge_on_the_first_reactants_atoms_e": -0.2}]}], "rates": {"°C": [100, 200, 300, 400], "log10_rate_constant_cm3_per_molecule_and_s": {"ωB97M-V": [-20.7, -19.5, -18.7, -18.2], "PW6B95-D3(BJ)": [-21.2, -19.9, -19.0, -18.4], "PBE0-D3(BJ)": [-20.1, -19.1, -18.3, -17.8], "r²SCAN-D4": [-18.8, -18.0, -17.5, -17.1], "CCSD(T)": [-20.4, -19.3, -18.5, -18.0], "range": [2.4, 1.9, 1.5, 1.3]}, "ωB97M-V_log10_chance_per_collision": [-11.2, -10.1, -9.3, -8.8], "ωB97M-V_limited_at_300_°C_by": "a saddle", "ωB97M-V_tunnelling_factor_at_the_highest_saddle": [1.0, 1.0, 1.0, 1.0]}, "run_times": ["search over shapes, conformers and spins, with the learned potential OrbMol-v2, 4 runs (2 to 15 atoms): 10 to 43 s each on 4 vCPUs (AMD EPYC, Intel Xeon).", "ωB97X-D3(BJ) relaxations and vibrations, and single points in four functionals, in PySCF, 2 runs (5 to 15 atoms): 148 to 1,407 s each on 8 vCPUs (AMD EPYC, Intel Xeon).", "ωB97X-D3(BJ) relaxations and vibrations, and single points in four functionals, in PySCF, 2 runs (2 to 12 atoms): 8 to 201 s each on 4 vCPUs (AMD EPYC).", "search for a reaction's path, with the learned potential OrbMol-v2, 2 runs (17 atoms): 404 to 430 s each on 16 vCPUs (AMD EPYC).", "ωB97X-D3(BJ) saddle search and vibrations, and single points in four functionals, in PySCF (17 atoms): 1,179 s on 16 vCPUs (AMD EPYC).", "ωB97X-D3(BJ) relaxation of a complex, its vibrations, and single points in four functionals, in PySCF (17 atoms): 1,099 s on 16 vCPUs (AMD EPYC).", "CCSD(T) in a triple-zeta basis, and MP2 in that and a quadruple-zeta one, in PySCF, 2 runs (15 to 17 atoms): 3,522 to 5,958 s each on 32 vCPUs (AMD EPYC, Intel Xeon).", "CCSD(T) in a triple-zeta basis, and MP2 in that and a quadruple-zeta one, in PySCF, 2 runs (5 to 12 atoms): 253 to 290 s each on 8 vCPUs (AMD EPYC, Intel Xeon).", "CCSD(T) in a triple-zeta basis, and MP2 in that and a quadruple-zeta one, in PySCF (2 atoms): 4 s on 4 vCPUs (AMD EPYC)."]}